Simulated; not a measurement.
{"formula": "Ag2P2O5F2", "space_group": "C2/c", "property": "band gap", "method": {"name": "HSE06, without phonons or spin–orbit coupling, but for the values that name the coupling", "program": "dft", "known_error": "In our tests on 80 compounds of Cu or Ag, HSE06 missed the measured gap by 0.35 eV on average, and was usually too narrow."}, "values": {"band_gap_eV": 3.94, "gap_type": "direct", "valence_top_at": "Γ", "conduction_bottom_at": "Γ", "least_direct_gap_eV": 3.94, "band_gap_with_spin_orbit_eV": 3.9}, "structure": {"cell": {"a": 11.863, "b": 7.425, "c": 6.522, "beta": 90.94}, "sites": [["Ag", "8f", 0.1389, 0.1289, 0.3741], ["P", "8f", 0.1043, 0.2924, 0.8688], ["O", "4e", 0, 0.6158, 0.25], ["O", "8f", 0.0628, 0.177, 0.0388], ["O", "8f", 0.1864, 0.2136, 0.7233], ["F", "8f", 0.1559, 0.4684, 0.9595]], "relaxed_in": "r²SCAN+rVV10", "starting_structure": "a guess, made by putting other elements into another crystal's structure, and relaxing or resizing it with learned potentials"}, "ground_state": {"method": "r²SCAN+rVV10", "program": "dft", "energy_above_hull_meV_per_atom": 2, "band_gap_eV": 2.47, "magnetic_order": "none"}, "notes_on_the_results": {"notes": ["The gap with spin–orbit coupling is HSE06's, less the 0.04 eV that the coupling takes from the gap in r²SCAN on this structure."]}, "run_times": {"this_property": ["HSE06 single point with band energies (22 atoms, 36 k-points, bands at 3 k-points): 40 s on 16 vCPUs (AMD EPYC).", "r²SCAN single point (22 atoms, 30 k-points): 13 s on 4 vCPUs (AMD EPYC).", "r²SCAN single point (22 atoms, 144 k-points): 11 s on 16 vCPUs (AMD EPYC).", "r²SCAN single point with band energies (22 atoms, 30 k-points, bands at 77 k-points): 8 s on 16 vCPUs (AMD EPYC).", "r²SCAN single point with band energies (22 atoms, 30 k-points, bands at 5 k-points): 9 s on 4 vCPUs (AMD EPYC).", "r²SCAN+SOC single point with band energies (22 atoms, 30 k-points, with a search for the band edges over many further k-points): 20 s on 16 vCPUs (AMD EPYC).", "Together these used 23 vCPU-minutes.", "Of these, the runs added for a study of the band edges with spin–orbit coupling (methods run: r²SCAN, r²SCAN+SOC) used 12 vCPU-minutes.", "A calculation may also rest on runs that weren't added for it."]}}